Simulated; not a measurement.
{"formula": "Ba2Zn15In2", "space_group": "R-3m", "property": "plasma frequency and Fermi velocity", "method": {"name": "r²SCAN", "program": "The DFT code and BoltzTraP2 26.3.1", "known_error": "In our tests on 28 metals, its plasma frequencies missed the measured ones by 13% in the median and were mostly too high, most of all in the magnets Fe and FeSn, at 1.7 and 2.6 times the measured."}, "notes": ["BoltzTraP2 interpolated the bands from 1243 irreducible k-points. The sums over the Fermi surface are at 300 K, without spin–orbit coupling. The plasma frequency is Drude's, unscreened. All electrons are taken to have one mean free path λ, which isn't calculated. Correlations that make electrons heavier are left out."], "values": {"plasma_frequency_eV": 3.52, "rms_fermi_velocity_1e5_m_per_s": 6.59, "resistivity_times_mean_free_path_1e-16_ohm_m2": 28.7, "lowest_plasma_frequency_eV": 3.44, "highest_plasma_frequency_eV": 3.66, "resistivity_times_mean_free_path_along_best_axis_1e-16_ohm_m2": 27.1, "resistivity_times_mean_free_path_along_worst_axis_1e-16_ohm_m2": 29.7}, "structure": {"cell": {"a": 9.415, "c": 13.621}, "sites": [["Ba", "6c", 0, 0, 0.3426], ["Zn", "9d", 0.5, 0, 0.5], ["Zn", "18f", 0.2926, 0, 0], ["Zn", "18h", 0.163, 0.837, 0.4925], ["In", "6c", 0, 0, 0.1035]], "relaxed_in": "r²SCAN", "starting_structure": "a guess, made by putting other elements into a known structure and scaling its cell"}, "ground_state": {"method": "r²SCAN", "program": "dft", "energy_above_hull_meV_per_atom": 116, "magnetic_order": "none"}, "notes_on_the_results": {"notes": ["The plasma frequency is 3.44 eV in the ab plane and 3.66 along c, with a root mean square of 3.52. On their own k-mesh, these sums have 0.20 states per eV and atom at the Fermi level.", "The resistivity times λ is 29.7 × 10⁻¹⁶ Ω m² in the ab plane and 27.1 along c, with a harmonic mean of 28.7."]}, "run_times": {"this_property": ["r²SCAN single point with band energies, 9 runs (19 atoms, 175 k-points): from 14 s (bands at 31 k-points) to 2.5 min (bands at 1,243 k-points) on 16 vCPUs (Intel Xeon), summing to 11 min.", "BoltzTraP2, band interpolation and Boltzmann transport, 5 runs (19 atoms, 8 bands): from 3 s (31 irreducible k-points) to 13 s (1,243 irreducible k-points) on 4 vCPUs (AMD EPYC), summing to 35 s.", "Together these used 3.1 vCPU-hours."]}}